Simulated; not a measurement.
{"material": "Pm-3m FeNi₃(111) on R-3m SnSb₂Te₄(0001)", "family": "metals on semiconductors and insulators", "design": {"substrate": "SnSb2Te4", "film": "FeNi3", "fit": 1}, "method": "One abrupt interface between two stoichiometric slabs in vacuum, at 0 K, with the film strained to the substrate. Indices are on the axes of each space group's standard setting. Each crystal was relaxed beforehand in r²SCAN+rVV10 in VASP. The learned potential PET-MAD ranked its faces and endings, and with D3 chose the arrangement, and but for magnetic metals and some other magnets set the film's thinning and inner displacements and each slab's far face, which DFT holds as they are. r²SCAN+rVV10 in our DFT code (PAW, 480 eV, dipole correction) relaxed up to 6 Å on each side of the interface, and the same atoms of each slab alone, for up to three pairs of endings. The values are those of the pair with the highest work of separation less the cost of its two cuts, which is the potential's less what the bare slabs gain in DFT. Band edges are those of the unstrained bulk crystals in HSE06, plus any spin–orbit shift from r²SCAN in VASP, lined up by the atoms' potentials in each slab's middle, and followed to the interface along any field there.", "check_against_measurements": {"summary": "The barriers were compared with published measurements on 249 pairs, whatever face was measured and with a pair's two barriers related by its measured gap, and were 0.45 eV off for electrons and 0.53 for holes (root mean square), with the largest misses on wide gaps. Their differences between two substrates under one metal beat predicting none, though for electrons only narrowly without the gaps of over 5 eV, but those between two metals on one substrate didn't: they were 0.44 eV off against 0.38, though 70% of those measured at 0.2 eV or more had the right sign. The works were compared with those of 62 pairs, mostly from liquid drops on ceramics or glass and then raised by 28% (the median by which the solid metals' calculated surface energies exceed their liquids' measured surface tensions), and were 0.76 J/m² too high on average, most of all on nitrides, SiC and diamond, and their differences were worse than predicting none (1.04 against 0.54 J/m²). The dipole is unchecked. Where two metals' barriers were calculated to differ by 0.65 eV or more, the measured difference was typically a third of that, so a ranking of metals is the calculation's, and may not hold in real contacts. The 25 electron barriers that were calculated at 0.6 eV or less, with 1.5 eV or more for holes, were 0.5 eV too low on average. About a fifth of the library was added after this comparison: most of its magnets, ordered alloys and semimetals, every crystal of over 24 atoms, and those with Pr, Nd or a noble gas. Eleven electron barriers with those metals, seven of them Cr's, were then 0.77 eV off, or 0.43 without Cr on BN, which was 2.2 eV too low. Three more were stopped unfinished.", "properties": {"electron barrier": {"bar": "missed, with an error in a change of substrate of 0.63 eV, against a bar of 0.40 and 1.31 for predicting no change", "least_change_taken_as_resolved": "0.65 eV"}, "hole barrier": {"bar": "missed, with an error in a change of substrate of 0.80 eV, against a bar of 0.40 and 1.71 for predicting no change", "least_change_taken_as_resolved": "0.8 eV"}}, "failed": {"a barrier's change between two metals on one substrate": "an error of 0.44 eV, against a bar of 0.40 and 0.38 for predicting no change", "work of separation": "an error in a change of 1.04 J/m², against a bar of 0.45 and 0.54 for predicting no change"}}, "known_limit": "Against measurements of liquid metals on crystals with a gap, this method's works of separation did worse than predicting no change. They are those of ideal, clean faces, and can be many times the measured ones, above all on diamond, SiC and nitrides. Our DFT code often warns that a k-mesh, which is shifted off Γ, lacks the crystal's symmetry. For 107 bulk crystals with that warning, the HSE06 gaps were within 0.1 eV of VASP's. Its effect on the slabs is untested.", "warnings": ["Spin–orbit coupling may close or invert SnSb₂Te₄'s gap, which these edges don't allow for, so they may be out by a few tenths of an eV.", "Nothing tests how far the two crystals would react in time, or whether this interface could be grown. Other faces, endings or oxygen contents can give very different values."], "caution": "Some of these results are doubtful; see the notes after them.", "substrate": {"formula": "SnSb2Te4", "space_group": "R-3m", "lattice_lengths_A": [4.333, 4.333, 42.31], "face": "(0001)", "cells_in_the_ending": 1, "outer_planes_before_relaxing": "Te, Sb at 1.7 Å", "on_the_relaxed_bare_face": "each element's outermost atom lies at a depth of 0.0 Å for Te, 1.7 Å for Sb and 5.5 Å for Sn", "hse06_gap_eV": 0.22, "r2scan_rvv10_gap_without_spin_orbit_coupling_eV": 0.43, "spin_orbit_coupling_included": true, "bare_ionisation_energy_eV": 4.8, "bare_electron_affinity_eV": 4.58}, "film": {"formula": "FeNi3", "space_group": "Pm-3m", "lattice_lengths_A": [3.505, 3.505, 3.505], "face": "(111)", "cells_in_the_ending": 1, "outer_planes_before_relaxing": "FeNi₃, FeNi₃ at 2.0 Å", "on_the_relaxed_bare_face": "each element's outermost atom lies at a depth of 0.0 Å for Fe and 0.0 Å for Ni", "note": "The lattice lengths are the unstrained crystal's, and the bare levels the strained film's.", "bare_work_function_eV": 5.1}, "fit": "3 cells of FeNi₃(111) on 4 of SnSb₂Te₄(0001), with [11-2] along [1-210], in 65.0 Å² and 128 atoms; the film is strained by +0.9% and +0.9% in the plane and −1.0% along its normal", "values": {"electron_barrier_eV": -0.24, "hole_barrier_eV": 0.46, "work_of_separation_J_per_m2": 1.48, "shortest_distance_across_A": 2.56, "interface_dipole_eV": 0.76}, "standard_errors": {"electron_barrier_eV": 0.24, "hole_barrier_eV": 0.24, "interface_dipole_eV": 0.24}, "definitions": {"electron_barrier_eV": "The substrate's conduction edge less the Fermi level.", "hole_barrier_eV": "The Fermi level less the substrate's valence edge.", "work_of_separation_J_per_m2": "The energy to part the interface into two relaxed slabs, with the film still strained.", "shortest_distance_across_A": "The shortest distance between an atom of the substrate and one of the film.", "interface_dipole_eV": "How far joining raises the film's levels against the substrate's, from where a common vacuum level puts them.", "standard_errors": "Rough allowances for tied endings, a field in a slab, charge in r²SCAN's bands or a semimetal's gap on the k-mesh. They aren't statistical, and leave out the method's own error."}, "search": ["the learned potential PET-MAD, with D3's dispersion, relaxed 32 placings, and has a work of separation of 1.70 J/m² for this one", "SnSb₂Te₄ ends, before relaxing and in one cell of its face, in Te, Sb at 1.7 Å", "FeNi₃ ends, before relaxing and in one cell of its face, in FeNi₃, FeNi₃ at 2.0 Å", "the potential has no spin, and was given Cr in place of Fe", "in the search, ferromagnetic FeNi₃ kept its bulk's structure throughout"], "other_endings": [], "bonding": "shortest distance across 2.56 Å (Ni–Te, the film's atom first); contacts within 1.17 times their covalent radii and 0.7 Å of both atoms' shortest: Ni–Te 13.8 per nm² at 2.56–2.61 Å, Fe–Te 4.6 per nm² at 2.70–2.71 Å", "structure": {"cell_A": [[8.666, 0.0, 0.0], [-4.333, 7.505, 0.0], [0.0, 0.0, 51.2]], "symbols": "Te Sb Te Sn Te Sb Te Te Sb Te Sn Te Sb Te Te Sb Te Sn Te Sb Te Te Sb Te Sn Te Sb Te Te Sb Te Sn Te Sb Te Te Sb Te Sn Te Sb Te Te Sb Te Sn Te Sb Te Te Sb Te Sn Te Sb Te Fe Ni Ni Ni Fe Ni Ni Ni Fe Ni Ni Ni Fe Ni Ni Ni Fe Ni Ni Ni Fe Ni Ni Ni Fe Ni Ni Ni Fe Ni Ni Ni Fe Ni Ni Ni Fe Ni Ni Ni Fe Ni Ni Ni Fe Ni Ni Ni Fe Ni Ni Ni Fe Ni Ni Ni Fe Ni Ni Ni Fe Ni Ni Ni Fe Ni Ni Ni Fe Ni Ni Ni", "substrate_atoms": 56, "positions_from_the_learned_potential_A": [[2.17, 1.25, 6.87], [0.0, 0.01, 8.54], [-0.0, 2.5, 10.52], [2.17, 1.25, 12.39], [0.0, 0.0, 14.27], [-0.0, 2.5, 16.25], [2.17, 1.25, 17.91], [0.0, 0.0, 20.98], [0.0, 2.5, 22.64], [2.17, 1.25, 24.62], [0.0, 0.0, 26.5], [-0.01, 2.5, 28.45], [2.14, 1.2, 30.29], [2.17, 3.76, 32.14], [0.0, 5.01, 6.87], [-2.16, 3.76, 8.54], [-2.17, 6.26, 10.52], [0.0, 5.0, 12.39], [-2.17, 3.75, 14.27], [-2.17, 6.25, 16.25], [-0.0, 5.0, 17.91], [-2.17, 3.75, 20.98], [-2.17, 6.25, 22.64], [-0.0, 5.0, 24.62], [-2.17, 3.75, 26.5], [-2.17, 6.27, 28.46], [0.04, 5.01, 30.3], [-0.01, 7.5, 32.19], [6.5, 1.25, 6.87], [4.34, 0.01, 8.54], [4.33, 2.5, 10.52], [6.5, 1.25, 12.39], [4.33, 0.0, 14.27], [4.33, 2.5, 16.25], [6.5, 1.25, 17.91], [4.33, 0.0, 20.98], [4.33, 2.5, 22.64], [6.5, 1.25, 24.62], [4.33, 0.0, 26.5], [4.35, 2.5, 28.46], [6.46, 1.28, 30.3], [6.48, 3.75, 32.14], [4.33, 5.01, 6.87], [2.17, 3.76, 8.54], [2.16, 6.26, 10.52], [4.33, 5.0, 12.39], [2.17, 3.75, 14.27], [2.17, 6.25, 16.25], [4.33, 5.0, 17.91], [2.17, 3.75, 20.98], [2.17, 6.25, 22.64], [4.33, 5.0, 24.62], [2.17, 3.75, 26.5], [2.15, 6.24, 28.46], [4.33, 5.0, 30.39], [4.34, 7.49, 32.14], [2.88, 2.49, 44.33], [0.72, 6.25, 44.33], [5.05, 1.24, 44.33], [-1.45, 7.5, 44.33], [-0.01, 7.5, 42.33], [2.16, 3.75, 42.33], [2.16, 1.24, 42.33], [4.33, 2.49, 42.33], [5.77, 2.49, 40.32], [3.61, 1.24, 40.32], [3.61, 3.75, 40.32], [1.44, 7.5, 40.32], [2.88, 2.49, 38.32], [0.72, 6.25, 38.32], [5.05, 1.24, 38.32], [-1.45, 7.5, 38.32], [-0.01, 7.5, 36.32], [2.16, 3.75, 36.32], [2.16, 1.24, 36.32], [4.33, 2.49, 36.32], [5.77, 2.49, 34.32], [3.61, 1.24, 34.32], [-0.73, 6.25, 34.32], [1.44, 7.5, 34.32], [-1.45, 5.0, 44.33], [0.72, 1.24, 44.33], [0.72, 3.75, 44.33], [7.22, 2.49, 44.33], [-0.01, 2.49, 42.33], [-2.17, 6.25, 42.33], [6.49, 3.75, 42.33], [-0.01, 5.0, 42.33], [1.44, 5.0, 40.32], [-0.73, 3.75, 40.32], [-0.73, 6.25, 40.32], [1.44, 2.49, 40.32], [-1.45, 5.0, 38.32], [0.72, 1.24, 38.32], [0.72, 3.75, 38.32], [7.22, 2.49, 38.32], [-0.01, 2.49, 36.32], [-2.17, 6.25, 36.32], [6.49, 3.75, 36.32], [-0.01, 5.0, 36.32], [1.44, 5.0, 34.32], [-0.73, 3.75, 34.32], [7.94, 1.24, 34.32], [1.44, 2.49, 34.32], [2.88, 7.5, 44.33], [5.05, 3.75, 44.33], [5.05, 6.25, 44.33], [2.88, 5.0, 44.33], [4.33, 5.0, 42.33], [6.49, 1.24, 42.33], [2.16, 6.25, 42.33], [4.33, 7.5, 42.33], [-2.89, 7.5, 40.32], [3.61, 6.25, 40.32], [7.94, 1.24, 40.32], [5.77, 5.0, 40.32], [2.88, 7.5, 38.32], [5.05, 3.75, 38.32], [5.05, 6.25, 38.32], [2.88, 5.0, 38.32], [4.33, 5.0, 36.32], [6.49, 1.24, 36.32], [2.16, 6.25, 36.32], [4.33, 7.5, 36.32], [-2.89, 7.5, 34.32], [3.61, 6.25, 34.32], [3.61, 3.75, 34.32], [5.77, 5.0, 34.32]], "relaxed_positions_A": [[2.17, 1.25, 6.87], [0.0, 0.01, 8.54], [-0.0, 2.5, 10.52], [2.17, 1.25, 12.39], [0.0, 0.0, 14.27], [0.0, 2.5, 16.25], [2.17, 1.25, 17.91], [0.0, 0.0, 20.98], [0.0, 2.5, 22.64], [2.17, 1.25, 24.62], [0.0, 0.0, 26.5], [0.01, 2.5, 28.41], [2.12, 1.2, 30.33], [2.24, 3.66, 32.13], [0.0, 5.01, 6.87], [-2.16, 3.76, 8.54], [-2.17, 6.26, 10.52], [0.0, 5.0, 12.39], [-2.17, 3.75, 14.27], [-2.17, 6.25, 16.25], [0.0, 5.0, 17.91], [-2.17, 3.75, 20.98], [-2.17, 6.25, 22.64], [0.0, 5.0, 24.62], [-2.17, 3.75, 26.5], [-2.15, 6.24, 28.4], [0.04, 5.03, 30.32], [0.01, 7.5, 32.21], [6.5, 1.25, 6.87], [4.34, 0.01, 8.54], [4.33, 2.5, 10.52], [6.5, 1.25, 12.39], [4.33, 0.0, 14.27], [4.33, 2.5, 16.25], [6.5, 1.25, 17.91], [4.33, 0.0, 20.98], [4.33, 2.5, 22.64], [6.5, 1.25, 24.62], [4.33, 0.0, 26.5], [4.33, 2.5, 28.39], [6.43, 1.31, 30.33], [6.55, 3.84, 32.13], [4.33, 5.01, 6.87], [2.17, 3.76, 8.54], [2.16, 6.26, 10.52], [4.33, 5.0, 12.39], [2.17, 3.75, 14.27], [2.17, 6.25, 16.25], [4.33, 5.0, 17.91], [2.17, 3.75, 20.98], [2.17, 6.25, 22.64], [4.33, 5.0, 24.62], [2.17, 3.75, 26.5], [2.18, 6.27, 28.4], [4.32, 5.01, 30.36], [4.24, 7.49, 32.13], [2.88, 2.48, 44.34], [0.71, 6.24, 44.34], [5.04, 1.23, 44.34], [-1.46, 7.49, 44.34], [-0.01, 7.49, 42.34], [2.16, 3.73, 42.34], [2.16, 1.23, 42.34], [4.32, 2.48, 42.34], [5.77, 2.48, 40.33], [3.6, 1.23, 40.33], [3.6, 3.73, 40.33], [1.43, 7.49, 40.33], [2.88, 2.49, 38.33], [0.71, 6.24, 38.32], [5.05, 1.24, 38.32], [-1.45, 7.49, 38.32], [-0.01, 7.5, 36.29], [2.16, 3.75, 36.33], [2.16, 1.25, 36.32], [4.33, 2.5, 36.32], [5.77, 2.48, 34.34], [3.61, 1.25, 34.33], [-0.74, 6.24, 34.33], [1.45, 7.49, 34.33], [-1.46, 4.99, 44.34], [0.71, 1.23, 44.34], [0.71, 3.73, 44.34], [7.21, 2.48, 44.34], [-0.01, 2.48, 42.34], [-2.18, 6.24, 42.34], [6.49, 3.73, 42.34], [-0.01, 4.99, 42.34], [1.43, 4.99, 40.33], [-0.73, 3.73, 40.33], [-0.73, 6.24, 40.33], [1.43, 2.48, 40.33], [-1.45, 4.99, 38.33], [0.72, 1.24, 38.33], [0.71, 3.74, 38.33], [7.21, 2.49, 38.33], [-0.0, 2.49, 36.28], [-2.18, 6.24, 36.32], [6.5, 3.75, 36.33], [-0.01, 4.99, 36.32], [1.43, 5.01, 34.33], [-0.73, 3.74, 34.33], [7.94, 1.24, 34.33], [1.44, 2.5, 34.33], [2.88, 7.49, 44.34], [5.04, 3.73, 44.34], [5.04, 6.24, 44.34], [2.88, 4.99, 44.34], [4.32, 4.99, 42.34], [6.49, 1.23, 42.34], [2.16, 6.24, 42.34], [4.32, 7.49, 42.34], [-2.9, 7.49, 40.33], [3.6, 6.24, 40.33], [7.93, 1.23, 40.33], [5.77, 4.99, 40.33], [2.88, 7.49, 38.33], [5.05, 3.74, 38.32], [5.05, 6.24, 38.33], [2.88, 4.99, 38.32], [4.33, 5.0, 36.27], [6.5, 1.24, 36.32], [2.17, 6.25, 36.32], [4.33, 7.5, 36.33], [-2.88, 7.5, 34.34], [3.6, 6.25, 34.32], [3.61, 3.73, 34.32], [5.78, 5.0, 34.32]], "largest_force_eV_per_A": 0.076}, "notes_on_the_results": {"warnings": ["The Fermi level has reached r²SCAN's own conduction band, whose carriers hold it back, so the barriers are less sure. The edges are read just behind the relaxed atoms.", "A negative barrier's size isn't reliable, since the edges were corrected after the charge had settled, and the k-mesh misses the band's extremum. It means that there is little or no barrier, and that the other is about the gap."]}, "run_times": ["structure search with the learned potential PET-MAD and D3 (128 atoms): 155 s on 16 vCPUs (AMD EPYC).", "r²SCAN+rVV10 potentials and edges of a bulk crystal in our DFT code (7 atoms): 6 s on 16 vCPUs (AMD EPYC).", "HSE06 band edges of a bulk crystal in our DFT code (7 atoms): 11 s on 16 vCPUs (AMD EPYC).", "r²SCAN+rVV10 relaxation of a slab in our DFT code, 3 runs (56 to 128 atoms): 40 to 1,041 s each on 16 vCPUs (AMD EPYC, Intel Xeon).", "r²SCAN+rVV10 single point of a slab in our DFT code (128 atoms): 527 s on 60 vCPUs (AMD EPYC).", "r²SCAN+rVV10 single point of a slab in our DFT code, 2 runs (56 to 72 atoms): 35 to 79 s each on 16 vCPUs (AMD EPYC)."]}